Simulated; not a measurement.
{"formula": "Ba2AlS4", "space_group": "P2_1/m", "property": "plasma frequency and Fermi velocity", "method": {"name": "r²SCAN+rVV10", "program": "The DFT code and BoltzTraP2 26.3.1", "known_error": "In our tests on 28 metals, its plasma frequencies missed the measured ones by 13% in the median and were mostly too high, most of all in the magnets Fe and FeSn, at 1.7 and 2.6 times the measured."}, "notes": ["BoltzTraP2 interpolated the bands from 1203 irreducible k-points. The sums over the Fermi surface are at 300 K, without spin–orbit coupling. The plasma frequency is Drude's, unscreened. All electrons are taken to have one mean free path λ, which isn't calculated. Correlations that make electrons heavier are left out."], "caution": "Some of these results are doubtful; see the notes after them.", "structure": {"cell": {"a": 7.075, "b": 6.011, "c": 9.165, "beta": 108.3}, "sites": [["Ba", "2e", 0.2019, 0.25, 0.4279], ["Ba", "2e", 0.2801, 0.25, 0.9488], ["Al", "2e", 0.74, 0.25, 0.8014], ["S", "2e", 0.8778, 0.25, 0.0542], ["S", "2e", 0.9282, 0.25, 0.6466], ["S", "4f", 0.494, 0.5112, 0.7262]], "relaxed_in": "r²SCAN+rVV10", "starting_structure": "a guess, made by putting other elements into a known structure and scaling its cell"}, "values": {"plasma_frequency_eV": 2.93, "rms_fermi_velocity_1e5_m_per_s": 10.4, "resistivity_times_mean_free_path_1e-16_ohm_m2": 59.6, "lowest_plasma_frequency_eV": 0.07, "highest_plasma_frequency_eV": 5.07, "resistivity_times_mean_free_path_along_best_axis_1e-16_ohm_m2": 19.9, "resistivity_times_mean_free_path_along_worst_axis_1e-16_ohm_m2": null}, "ground_state": {"method": "r²SCAN+rVV10", "program": "dft", "energy_above_hull_meV_per_atom": 90, "magnetic_order": "none"}, "notes_on_the_results": {"notes": ["The plasma frequency is 5.07 eV along b, 0.10 at 5° from the normal to the ab plane and 0.07 at 5° from a, with a root mean square of 2.93. On their own k-mesh, these sums have 0.080 states per eV and atom at the Fermi level.", "The resistivity times λ is 19.9 × 10⁻¹⁶ Ω m² along b, 47000 at 6° from the normal to the ab plane and over 100000 at 6° from a, with a harmonic mean of 59.6. A product of over 999 isn't given as a value, since it is only rough, and the k-mesh's noise can make it far too low.", "A plasma frequency under 0.2 eV may be mostly the k-mesh's noise.", "Its free electrons move almost only along one direction. Such a metal often opens a gap by a Peierls distortion, which needs a larger cell or less symmetry than the relaxation allows.", "The remaining notes are on the crystal's structure and ground state.", "The crystal lies 90 meV per atom above another structure of this formula, one built by analogy with a form of Ba₂InS₄, in space group P-1."]}, "run_times": {"this_property": ["r²SCAN+rVV10 single point with band energies, 8 runs (14 atoms, 120 k-points): from 12 s (bands at 63 k-points) to 26 s (bands at 602 k-points) on 16 vCPUs (AMD EPYC), summing to 2.7 min.", "BoltzTraP2, band interpolation and Boltzmann transport, 4 runs (14 atoms, 3 bands): from 3 s (63 irreducible k-points) to 6 s (1,203 irreducible k-points) on 4 vCPUs (AMD EPYC), summing to 16 s.", "Together these used 45 vCPU-minutes."]}}